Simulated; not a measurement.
{"material": "C2/c Pd₅B₂(100) on C2/c Nb₂O₅(100)", "family": "metals on semiconductors and insulators", "design": {"substrate": "Nb2O5", "film": "Pd5B2", "fit": 1}, "method": "One abrupt interface between two stoichiometric slabs in vacuum, at 0 K, with the film strained to the substrate. Indices are on the axes of each space group's standard setting. Each crystal was relaxed beforehand in r²SCAN+rVV10 in VASP. The learned potential PET-MAD ranked its faces and endings, and with D3 chose the arrangement, and but for magnetic metals and some other magnets set the film's thinning and inner displacements and each slab's far face, which DFT holds as they are. r²SCAN+rVV10 in our DFT code (PAW, 480 eV, dipole correction) relaxed up to 6 Å on each side of the interface, and the same atoms of each slab alone, for up to three pairs of endings. The values are those of the pair with the highest work of separation less the cost of its two cuts, which is the potential's less what the bare slabs gain in DFT. Band edges are those of the unstrained bulk crystals in HSE06, plus any spin–orbit shift from r²SCAN in VASP, lined up by the atoms' potentials in each slab's middle, and followed to the interface along any field there.", "check_against_measurements": {"summary": "The barriers were compared with published measurements on 249 pairs, whatever face was measured and with a pair's two barriers related by its measured gap, and were 0.45 eV off for electrons and 0.53 for holes (root mean square), with the largest misses on wide gaps. Their differences between two substrates under one metal beat predicting none, though for electrons only narrowly without the gaps of over 5 eV, but those between two metals on one substrate didn't: they were 0.44 eV off against 0.38, though 70% of those measured at 0.2 eV or more had the right sign. The works were compared with those of 62 pairs, mostly from liquid drops on ceramics or glass and then raised by 28% (the median by which the solid metals' calculated surface energies exceed their liquids' measured surface tensions), and were 0.76 J/m² too high on average, most of all on nitrides, SiC and diamond, and their differences were worse than predicting none (1.04 against 0.54 J/m²). The dipole is unchecked. Where two metals' barriers were calculated to differ by 0.65 eV or more, the measured difference was typically a third of that, so a ranking of metals is the calculation's, and may not hold in real contacts. The 25 electron barriers that were calculated at 0.6 eV or less, with 1.5 eV or more for holes, were 0.5 eV too low on average. About a fifth of the library was added after this comparison: most of its magnets, ordered alloys and semimetals, every crystal of over 24 atoms, and those with Pr, Nd or a noble gas. Eleven electron barriers with those metals, seven of them Cr's, were then 0.77 eV off, or 0.43 without Cr on BN, which was 2.2 eV too low. Three more were stopped unfinished.", "properties": {"electron barrier": {"bar": "missed, with an error in a change of substrate of 0.63 eV, against a bar of 0.40 and 1.31 for predicting no change", "least_change_taken_as_resolved": "0.65 eV"}, "hole barrier": {"bar": "missed, with an error in a change of substrate of 0.80 eV, against a bar of 0.40 and 1.71 for predicting no change", "least_change_taken_as_resolved": "0.8 eV"}}, "failed": {"a barrier's change between two metals on one substrate": "an error of 0.44 eV, against a bar of 0.40 and 0.38 for predicting no change", "work of separation": "an error in a change of 1.04 J/m², against a bar of 0.45 and 0.54 for predicting no change"}}, "known_limit": "Against measurements of liquid metals on crystals with a gap, this method's works of separation did worse than predicting no change. They are those of ideal, clean faces, and can be many times the measured ones, above all on diamond, SiC and nitrides. Our DFT code often warns that a k-mesh, which is shifted off Γ, lacks the crystal's symmetry. For 107 bulk crystals with that warning, the HSE06 gaps were within 0.1 eV of VASP's. Its effect on the slabs is untested.", "warnings": ["Nothing tests how far the two crystals would react in time, or whether this interface could be grown. Other faces, endings or oxygen contents can give very different values."], "caution": "Some of these results are doubtful; see the notes after them.", "substrate": {"formula": "Nb2O5", "space_group": "C2/c", "lattice_lengths_A": [12.77, 4.868, 5.545], "face": "(100)", "cells_in_the_ending": 1, "outer_planes_before_relaxing": "O₂, Nb₂ at 0.8 Å, O₂ at 1.2 Å, O₂ at 2.5 Å", "on_the_relaxed_bare_face": "each element's outermost atom lies at a depth of 0.0 Å for O and 0.8 Å for Nb", "hse06_gap_eV": 4.11, "r2scan_rvv10_gap_without_spin_orbit_coupling_eV": 3.09, "spin_orbit_coupling_included": true, "bare_ionisation_energy_eV": 8.82, "bare_electron_affinity_eV": 4.72}, "film": {"formula": "Pd5B2", "space_group": "C2/c", "lattice_lengths_A": [12.818, 4.963, 5.477], "face": "(100)", "cells_in_the_ending": 1, "outer_planes_before_relaxing": "Pd₂B₂, Pd₂ at 1.5 Å, Pd₂ at 2.4 Å", "on_the_relaxed_bare_face": "each element's outermost atom lies at a depth of 0.0 Å for Pd and 0.4 Å for B", "note": "The lattice lengths are the unstrained crystal's, and the bare levels the strained film's.", "bare_work_function_eV": 4.87}, "fit": "1 cell of Pd₅B₂(100) on 1 of Nb₂O₅(100), with [010] along [010], in 27.0 Å² and 70 atoms; the film is strained by +1.2% and −1.9% in the plane and +0.8% along its normal", "values": {"electron_barrier_eV": 0.28, "hole_barrier_eV": 3.83, "work_of_separation_J_per_m2": 1.83, "shortest_distance_across_A": 1.4, "interface_dipole_eV": -0.12}, "standard_errors": {"electron_barrier_eV": 0.2, "hole_barrier_eV": 0.2, "interface_dipole_eV": 0.2}, "definitions": {"electron_barrier_eV": "The substrate's conduction edge less the Fermi level.", "hole_barrier_eV": "The Fermi level less the substrate's valence edge.", "work_of_separation_J_per_m2": "The energy to part the interface into two relaxed slabs, with the film still strained.", "shortest_distance_across_A": "The shortest distance between an atom of the substrate and one of the film.", "interface_dipole_eV": "How far joining raises the film's levels against the substrate's, from where a common vacuum level puts them.", "standard_errors": "Rough allowances for tied endings, a field in a slab, charge in r²SCAN's bands or a semimetal's gap on the k-mesh. They aren't statistical, and leave out the method's own error."}, "search": ["the learned potential PET-MAD, with D3's dispersion, relaxed 48 placings of 3 pairs of endings, and has a work of separation of 1.93 J/m² for this one", "Nb₂O₅ ends, before relaxing and in one cell of its face, in O₂, Nb₂ at 0.8 Å, O₂ at 1.2 Å, O₂ at 2.5 Å", "Pd₅B₂ ends, before relaxing and in one cell of its face, in Pd₂B₂, Pd₂ at 1.5 Å, Pd₂ at 2.4 Å"], "other_endings": ["in the same DFT with Pd₅B₂ ending in Pd₂, Pd₂B₂ at 1.3 Å, Pd₂ at 2.7 Å, which ranks 0.59 J/m² behind: electron barrier 0.17 eV, hole barrier 3.94 eV, dipole −0.48 eV and work of separation 1.21 J/m², with a bare work function of 4.41 eV for Pd₅B₂ and Pd–O nearest across (its joined cell's furthest atom, of O, moved 0.49 Å; less sure, for charge in r²SCAN's own bands and states deep in a bare slab's gap)", "in the same DFT with Pd₅B₂ ending in Pd₂, Pd₂B₂ at 1.4 Å, Pd₂ at 2.7 Å, which ranks 0.62 J/m² behind: electron barrier 0.17 eV, hole barrier 3.94 eV, dipole −0.68 eV and work of separation 1.24 J/m², with a bare work function of 4.20 eV for Pd₅B₂ and Pd–O nearest across (its joined cell's furthest atom, of O, moved 0.51 Å; less sure, for charge in r²SCAN's own bands and states deep in a bare slab's gap)"], "bonding": "shortest distance across 1.40 Å (B–O, the film's atom first); contacts within 1.17 times their covalent radii and 0.7 Å of both atoms' shortest: B–O 7.4 per nm² at 1.40 Å, Pd–Nb 14.8 per nm² at 3.03–3.29 Å", "structure": {"cell_A": [[4.868, 0.0, 0.0], [0.0, 5.545, 0.0], [0.0, 0.0, 44.8]], "symbols": "O O Nb Nb O O O O O O Nb Nb O O O O Nb Nb O O O O O O Nb Nb O O O O Nb Nb O O O O O O Nb Nb O O Pd Pd Pd Pd B B Pd Pd Pd Pd B B Pd Pd Pd Pd Pd Pd B B Pd Pd Pd Pd B B Pd Pd", "substrate_atoms": 42, "positions_from_the_learned_potential_A": [[0.14, 5.12, 7.19], [4.73, 2.35, 7.18], [1.08, 3.54, 7.99], [3.78, 0.77, 7.99], [2.33, 2.12, 7.97], [2.54, 4.9, 7.97], [4.35, 0.87, 9.78], [0.51, 3.64, 9.78], [2.71, 2.78, 11.11], [2.15, 0.01, 11.11], [3.68, 1.32, 11.51], [1.18, 4.09, 11.51], [4.52, 4.97, 12.32], [0.35, 2.2, 12.32], [2.79, 1.14, 13.41], [2.08, 3.91, 13.41], [3.61, 4.81, 14.23], [1.26, 2.03, 14.23], [4.59, 3.34, 14.61], [0.28, 0.57, 14.61], [1.95, 2.5, 15.95], [2.92, 5.27, 15.95], [0.28, 4.43, 17.29], [4.59, 1.66, 17.29], [1.26, 2.97, 17.67], [3.61, 0.19, 17.67], [2.08, 1.09, 18.49], [2.79, 3.86, 18.49], [0.35, 2.8, 19.61], [4.52, 0.03, 19.61], [1.2, 0.9, 20.34], [3.67, 3.67, 20.35], [2.15, 4.99, 20.81], [2.71, 2.22, 20.81], [4.35, 4.13, 22.16], [0.49, 1.36, 22.15], [2.75, 0.56, 23.6], [2.11, 3.33, 23.6], [3.64, 4.47, 23.82], [1.22, 1.69, 23.8], [4.57, 2.72, 24.72], [0.31, 5.5, 24.72], [4.51, 0.22, 37.62], [0.36, 2.99, 37.61], [2.84, 3.82, 36.45], [2.04, 1.05, 36.45], [3.97, 1.9, 36.33], [0.9, 4.67, 36.33], [4.56, 0.36, 34.95], [0.32, 3.13, 34.95], [2.77, 2.26, 34.0], [2.11, 5.04, 34.0], [3.41, 0.66, 32.77], [1.47, 3.44, 32.77], [4.43, 4.31, 32.53], [0.45, 1.53, 32.54], [2.09, 5.07, 31.3], [2.79, 2.3, 31.3], [0.45, 3.11, 30.01], [4.43, 0.34, 30.01], [1.49, 1.2, 29.89], [3.38, 3.97, 29.89], [2.06, 5.13, 28.63], [2.82, 2.36, 28.63], [0.33, 1.59, 27.45], [4.55, 4.36, 27.45], [0.79, 5.51, 26.04], [4.09, 2.73, 26.04], [2.15, 3.64, 26.29], [2.73, 0.87, 26.3]], "relaxed_positions_A": [[0.14, 5.12, 7.19], [4.73, 2.35, 7.18], [1.08, 3.54, 7.99], [3.78, 0.77, 7.99], [2.33, 2.12, 7.97], [2.54, 4.9, 7.97], [4.35, 0.87, 9.78], [0.51, 3.64, 9.78], [2.71, 2.78, 11.11], [2.15, 0.01, 11.11], [3.68, 1.32, 11.51], [1.18, 4.09, 11.51], [4.52, 4.97, 12.32], [0.35, 2.2, 12.32], [2.79, 1.14, 13.41], [2.08, 3.91, 13.41], [3.61, 4.81, 14.23], [1.26, 2.03, 14.23], [4.59, 3.34, 14.61], [0.28, 0.57, 14.61], [1.95, 2.5, 15.95], [2.92, 5.27, 15.95], [0.28, 4.43, 17.29], [4.59, 1.66, 17.29], [1.26, 2.97, 17.67], [3.61, 0.19, 17.67], [2.08, 1.09, 18.49], [2.79, 3.86, 18.49], [0.35, 2.8, 19.58], [4.52, 0.03, 19.58], [1.18, 0.93, 20.37], [3.69, 3.7, 20.37], [2.17, 5.02, 20.8], [2.69, 2.25, 20.8], [4.39, 4.12, 22.15], [0.48, 1.34, 22.15], [2.75, 0.59, 23.62], [2.12, 3.37, 23.62], [3.65, 4.5, 23.82], [1.22, 1.73, 23.82], [4.57, 2.74, 24.73], [0.31, 5.52, 24.73], [4.51, 0.26, 37.64], [0.36, 3.03, 37.64], [2.83, 3.86, 36.47], [2.03, 1.09, 36.47], [3.97, 1.94, 36.35], [0.9, 4.71, 36.35], [4.56, 0.4, 34.97], [0.32, 3.17, 34.97], [2.76, 2.3, 34.03], [2.11, 5.07, 34.02], [3.41, 0.7, 32.79], [1.47, 3.47, 32.79], [4.43, 4.34, 32.56], [0.45, 1.57, 32.56], [2.09, 5.11, 31.32], [2.79, 2.34, 31.32], [0.44, 3.14, 30.01], [4.44, 0.36, 30.01], [1.49, 1.22, 29.91], [3.38, 3.99, 29.91], [2.06, 5.13, 28.65], [2.81, 2.36, 28.65], [0.32, 1.58, 27.44], [4.55, 4.35, 27.44], [0.78, 5.5, 26.04], [4.09, 2.73, 26.04], [2.15, 3.67, 26.31], [2.73, 0.9, 26.31]], "largest_force_eV_per_A": 0.038}, "notes_on_the_results": {"warnings": ["Alone, the slab of Nb₂O₅ has states deep in its gap, as a face that isn't fully reconstructed does. Its bare levels, the dipole and the work may therefore be far from a real surface's, and so may the line-up where the crystals hardly bond.", "The Fermi level has reached r²SCAN's own conduction band, whose carriers hold it back, so the barriers are less sure. The edges are read just behind the relaxed atoms."]}, "run_times": ["structure search with the learned potential PET-MAD and D3 (70 atoms): 238 s on 16 vCPUs (AMD EPYC).", "r²SCAN+rVV10 potentials and edges of a bulk crystal in our DFT code (14 atoms): 8 s on 16 vCPUs (Intel Xeon).", "HSE06 band edges of a bulk crystal in our DFT code (14 atoms): 19 s on 16 vCPUs (Intel Xeon).", "r²SCAN+rVV10 relaxation of a slab in our DFT code, 7 runs (28 to 70 atoms): 29 to 274 s each on 16 vCPUs (AMD EPYC, Intel Xeon).", "r²SCAN+rVV10 single point of a slab in our DFT code, 7 runs (28 to 70 atoms): 33 to 172 s each on 16 vCPUs (AMD EPYC, Intel Xeon)."]}